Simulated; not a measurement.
{"series": "Adsorption of the hydrides of Si, P, S and Cl on Si(111), with one CH₃ on each top Si atom, beyond DFT", "what_changes": "the element", "about": "These values are gathered from the members' own records, and the series may have further members that aren't given here. A pair of members is compared in the methods that have both. The methods disagree on it if two put it in opposite orders, each by more than any stated margin, and it's otherwise too close to tell if one is within that margin. Signs are counted likewise. A percentage is null where the mean size is within the margin. Agreement between methods doesn't show that they're right.", "quantities": [{"quantity": "adsorption energy, in eV", "methods_and_checks": ["Plane-wave PAW DFT, with one adsorbate in a periodic slab's cell. A learned potential proposed the poses, r²SCAN+rVV10 relaxed the best, and the other functionals took its lowest structure, which they relaxed again on metals and left as it was elsewhere, so another form may be lower in them. Each value is for the lowest structure found in which the adsorbate stays whole, counted from the clean slab and the free adsorbate, and is negative for binding. A member that reacted in every start, or in effect in its lowest structure, is missing. Reactions weren't searched for and no barrier was calculated, so a member with no remark on a lower product may be only metastable too. Members can also differ in their cell, as each one's coverage shows, and unlike surfaces in their slab's thickness and in how fully they're ended. The methods beyond DFT are single points on r²SCAN+rVV10's structures. The RPA takes the whole slab and PBEsol's orbitals, and rSE adds renormalised single excitations. A CCSD(T)-corrected value is RPA+rSE's on the slab, or failing that r²SCAN+rVV10's, plus CCSD(T)'s difference from it on a capped cluster."], "members": [{"member": "SiH4", "note": "0.9 per nm²; no bond to the surface; in r²SCAN+rVV10 its class is unchecked against measurements; in CCSD(T) its class is unchecked against measurements", "CCSD(T)-corrected": -0.13, "RPA+rSE": -0.13, "RPA": -0.1, "r²SCAN+rVV10": -0.15, "rev-vdW-DF2": -0.14, "RPBE-D3": -0.15, "HSE06-D3": -0.18, "ωB97M-V": -0.17}, {"member": "H2S", "note": "0.9 per nm²; no bond to the surface; in r²SCAN+rVV10 its class is unchecked against measurements; in CCSD(T) its class is unchecked against measurements", "CCSD(T)-corrected": -0.12, "RPA+rSE": -0.12, "RPA": -0.09, "r²SCAN+rVV10": -0.14, "rev-vdW-DF2": -0.13, "RPBE-D3": -0.14, "HSE06-D3": -0.16, "ωB97M-V": -0.14}, {"member": "HCl", "note": "0.9 per nm²; no bond to the surface; in r²SCAN+rVV10 its class is unchecked against measurements; in CCSD(T) its class is unchecked against measurements", "CCSD(T)-corrected": -0.12, "RPA+rSE": -0.12, "RPA": -0.08, "r²SCAN+rVV10": -0.14, "rev-vdW-DF2": -0.13, "RPBE-D3": -0.15, "HSE06-D3": -0.15, "ωB97M-V": -0.13}], "agreement": {"margin": 0.05, "all methods": {"on_each_member's_sign": {"agree": 3, "disagree": 0}, "on_each_pair's_order": {"agree": 0, "disagree": 0, "too_close_to_tell": 3}}, "RPA+rSE against CCSD(T)-corrected": {"on_each_member's_sign": {"agree": 3, "disagree": 0}, "on_each_pair's_order": {"agree": 0, "disagree": 0, "too_close_to_tell": 3}, "mean_difference": 0.0, "mean_absolute_difference_as_percent_of_the_mean_size": 0.0, "mean_absolute_difference_in_changes_between_members_as_percent_of_their_mean_size": null}, "RPA against CCSD(T)-corrected": {"on_each_member's_sign": {"agree": 3, "disagree": 0}, "on_each_pair's_order": {"agree": 0, "disagree": 0, "too_close_to_tell": 3}, "mean_difference": 0.0333, "mean_absolute_difference_as_percent_of_the_mean_size": 27.0, "mean_absolute_difference_in_changes_between_members_as_percent_of_their_mean_size": null}, "r²SCAN+rVV10 against CCSD(T)-corrected": {"on_each_member's_sign": {"agree": 3, "disagree": 0}, "on_each_pair's_order": {"agree": 0, "disagree": 0, "too_close_to_tell": 3}, "mean_difference": -0.02, "mean_absolute_difference_as_percent_of_the_mean_size": 16.2, "mean_absolute_difference_in_changes_between_members_as_percent_of_their_mean_size": null}, "rev-vdW-DF2 against CCSD(T)-corrected": {"on_each_member's_sign": {"agree": 3, "disagree": 0}, "on_each_pair's_order": {"agree": 0, "disagree": 0, "too_close_to_tell": 3}, "mean_difference": -0.01, "mean_absolute_difference_as_percent_of_the_mean_size": 8.1, "mean_absolute_difference_in_changes_between_members_as_percent_of_their_mean_size": null}, "RPBE-D3 against CCSD(T)-corrected": {"on_each_member's_sign": {"agree": 3, "disagree": 0}, "on_each_pair's_order": {"agree": 0, "disagree": 0, "too_close_to_tell": 3}, "mean_difference": -0.0233, "mean_absolute_difference_as_percent_of_the_mean_size": 18.9, "mean_absolute_difference_in_changes_between_members_as_percent_of_their_mean_size": null}, "HSE06-D3 against CCSD(T)-corrected": {"on_each_member's_sign": {"agree": 3, "disagree": 0}, "on_each_pair's_order": {"agree": 0, "disagree": 0, "too_close_to_tell": 3}, "mean_difference": -0.04, "mean_absolute_difference_as_percent_of_the_mean_size": 32.4, "mean_absolute_difference_in_changes_between_members_as_percent_of_their_mean_size": null}, "ωB97M-V against CCSD(T)-corrected": {"on_each_member's_sign": {"agree": 3, "disagree": 0}, "on_each_pair's_order": {"agree": 0, "disagree": 0, "too_close_to_tell": 3}, "mean_difference": -0.0233, "mean_absolute_difference_as_percent_of_the_mean_size": 18.9, "mean_absolute_difference_in_changes_between_members_as_percent_of_their_mean_size": null}}}]}